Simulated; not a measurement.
{"material": "amorphous Ge₁₅Ga₈Te₇₇", "family": "chalcogenide glasses", "design": {"Ge": 15, "As": 0, "Sb": 0, "Si": 0, "Ga": 8, "chalcogens": {"Te": 100}}, "nominal_atomic_percent": {"Ge": 15, "Ga": 8, "Te": 77.0}, "method": "One small cell of this glass, which a learned potential quenched from the melt. r²SCAN-D3 in the DFT code relaxed the atoms without spin, in a cell whose volume the potential had set, and HSE06 was run on the result. A gap lies between a cell's highest filled and lowest empty levels at Γ. The gap without tail states leaves about four orbitals per hundred atoms out of each band. The formation energy is from the elements' crystals, with no correction. The quench is many orders of magnitude faster than any real melt's, and the glass has no hydrogen or pores, so a deposited film may be denser or lighter. This composition may crystallise or unmix when it is really melted. In tests r²SCAN-D3 lowered the potential's resting cells by 20 to 75 meV/atom, so the potential's structures are approximate.", "check_against_measurements": "None of these values has been checked against measurements.", "atoms_in_the_cell": {"Ga": 6, "Ge": 12, "Te": 61}, "shows_crystalline_order": false, "formation_energy_ev_per_atom": -0.005, "r2scan_gap_ev": 0.37, "r2scan_gap_without_tail_states_ev": 0.979, "hse06_gap_ev": 0.597, "hse06_gap_without_tail_states_ev": 1.324, "relaxation": {"converged": true, "steps": 16, "energy_change_ev": -3.185, "largest_force_left_ev_per_angstrom": 0.036}, "structure_from_the_learned_potential": {"cubic_cell_side_angstrom": 14.091, "positions_angstrom": {"Ga": [[0.615, 8.595, 8.203], [12.333, 6.563, 6.986], [3.018, 2.954, 14.081], [5.658, 3.001, 2.44], [5.967, 11.865, 1.018], [0.664, 9.063, 13.907]], "Ge": [[12.086, 14.061, 0.461], [0.784, 3.727, 6.526], [9.978, 12.803, 6.609], [13.902, 9.604, 4.409], [11.539, 2.746, 11.612], [1.32, 0.721, 12.142], [8.581, 13.844, 12.803], [8.726, 13.731, 8.556], [7.676, 9.737, 8.023], [8.569, 6.551, 8.71], [11.922, 1.374, 7.596], [4.052, 2.39, 7.81]], "Te": [[3.81, 6.991, 13.379], [10.476, 8.235, 3.121], [9.549, 8.792, 9.6], [9.133, 2.295, 12.89], [4.085, 4.978, 3.348], [9.842, 12.734, 0.709], [6.492, 9.975, 11.93], [4.948, 7.812, 10.945], [6.32, 13.683, 7.503], [2.652, 8.183, 6.617], [12.499, 9.252, 6.814], [4.529, 1.815, 10.363], [1.845, 4.3, 1.917], [11.604, 2.269, 5.162], [4.673, 0.689, 3.31], [6.206, 7.439, 7.748], [2.866, 13.527, 10.448], [2.387, 10.906, 13.209], [9.979, 5.44, 6.843], [0.85, 7.981, 2.274], [1.15, 10.42, 10.036], [1.76, 3.347, 11.757], [12.888, 13.99, 11.983], [3.223, 10.888, 6.647], [3.365, 11.316, 1.736], [13.275, 3.59, 13.671], [11.926, 2.34, 1.625], [7.008, 9.507, 0.557], [9.796, 5.869, 13.81], [11.982, 10.771, 2.981], [2.552, 0.4, 6.96], [13.719, 6.372, 9.213], [13.797, 12.83, 2.008], [9.358, 12.423, 10.719], [7.883, 6.035, 2.151], [5.3, 4.755, 10.39], [1.428, 1.785, 4.884], [11.948, 6.667, 1.4], [2.273, 0.474, 0.473], [3.703, 8.703, 2.805], [5.578, 3.196, 13.932], [12.437, 12.908, 7.441], [8.039, 5.022, 10.773], [12.581, 10.135, 10.715], [9.701, 2.023, 8.855], [6.83, 13.128, 3.165], [2.983, 4.752, 7.48], [9.662, 0.4, 4.601], [8.144, 3.479, 3.121], [6.291, 9.433, 4.099], [13.765, 2.733, 8.759], [1.232, 6.935, 12.468], [5.991, 13.545, 13.094], [12.316, 9.9, 13.424], [13.684, 5.498, 5.017], [8.909, 10.526, 5.812], [11.195, 5.587, 11.254], [6.775, 6.863, 4.899], [1.312, 11.747, 4.814], [6.33, 2.341, 6.577], [5.756, 11.203, 9.12]]}}, "structure_relaxed_by_dft": {"cubic_cell_side_angstrom": 14.091, "positions_angstrom": {"Ga": [[1.208, 8.832, 8.154], [12.688, 6.807, 7.196], [2.573, 2.661, 0.464], [5.282, 2.764, 2.776], [6.093, 11.786, 1.101], [0.763, 9.019, 14.008]], "Ge": [[12.181, 13.696, 0.122], [0.682, 3.808, 6.397], [9.936, 13.068, 6.585], [14.044, 9.811, 4.267], [11.11, 2.639, 11.206], [1.245, 0.38, 12.225], [8.731, 13.878, 12.66], [8.621, 14.052, 8.436], [7.865, 9.834, 8.077], [8.742, 6.702, 8.876], [11.699, 1.777, 7.311], [3.666, 2.568, 8.141]], "Te": [[4.008, 6.546, 13.749], [10.555, 8.12, 3.175], [9.334, 8.918, 10.097], [9.088, 2.326, 13.022], [3.868, 4.969, 3.308], [9.943, 12.389, 0.368], [6.633, 10.548, 11.931], [4.654, 7.573, 11.291], [6.093, 14.081, 7.829], [3.122, 8.482, 6.528], [13.028, 9.433, 6.769], [4.247, 2.256, 10.712], [1.462, 3.907, 2.439], [11.466, 2.524, 4.836], [4.49, 0.526, 3.933], [6.695, 7.574, 7.468], [3.163, 13.718, 10.628], [2.65, 10.507, 12.988], [10.351, 5.74, 7.089], [0.856, 8.064, 2.417], [1.212, 10.702, 9.996], [1.378, 3.082, 12.155], [12.935, 13.675, 11.686], [3.29, 11.253, 6.511], [3.527, 11.109, 1.558], [12.805, 3.512, 13.366], [12.531, 1.86, 1.441], [7.524, 9.729, 0.465], [9.587, 5.928, 13.643], [11.842, 10.654, 3.059], [2.165, 0.504, 7.471], [0.214, 6.657, 9.347], [13.938, 12.33, 1.493], [9.631, 12.757, 10.488], [7.298, 5.675, 1.572], [5.246, 5.247, 9.883], [1.639, 1.81, 4.994], [11.6, 6.251, 1.488], [2.05, 14.073, 0.615], [4.072, 8.773, 2.933], [5.098, 2.453, 0.14], [12.373, 13.359, 7.421], [7.94, 4.934, 10.622], [12.865, 9.377, 10.479], [9.393, 2.437, 8.391], [6.723, 13.093, 3.23], [2.601, 5.007, 7.708], [9.617, 0.429, 4.413], [7.837, 3.391, 3.069], [6.648, 9.475, 3.908], [13.492, 3.114, 8.576], [1.297, 6.478, 13.461], [6.127, 13.145, 12.825], [12.415, 9.485, 13.179], [13.554, 5.59, 5.02], [9.289, 10.617, 6.018], [11.085, 5.404, 11.115], [7.172, 6.728, 4.195], [1.252, 12.025, 4.669], [5.949, 2.882, 7.038], [5.851, 11.261, 8.849]]}}, "run_times": ["a learned potential's quench at 0.5 K/ps in LAMMPS, 4 melts to a run, 4 runs (400 atoms): 5,437 to 5,522 s each on 4 vCPUs (AMD EPYC).", "a learned potential's quench of 6 small cells in LAMMPS (79 atoms): 312 s on 4 vCPUs (AMD EPYC).", "r²SCAN-D3 relaxation, 6 runs (79 to 83 atoms): 109 to 1,045 s each on 16 vCPUs (AMD EPYC, Intel Xeon).", "r²SCAN-D3 single point, 6 runs (79 to 83 atoms): 10 to 18 s each on 16 vCPUs (AMD EPYC).", "HSE06 single point, 6 runs (79 to 83 atoms): 34 to 174 s each on 16 vCPUs (AMD EPYC, Intel Xeon)."]}